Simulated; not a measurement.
{"series": "Competing phases: perovskite CaTiO₃ with 2 M for Ca and 2 Zr for Ti in 8 formula units, with its cations in a quasi-random order, stress-free", "what_changes": "M", "about": "These values are gathered from the members' own records, and the series may have further members that aren't given here. A pair of members is compared in the methods that have both. The methods disagree on it if two put it in opposite orders, each by more than any stated margin, and it's otherwise too close to tell if one is within that margin. Signs are counted likewise. A percentage is null where the mean size is within the margin. Agreement between methods doesn't show that they're right.", "quantities": [{"quantity": "its energy over the compounds into which it could split, in meV per formula unit", "methods_and_checks": ["DFT in VASP at 0 K, in small ordered cells, from structures that the learned potential PET-MAD proposed. Each functional has its own relaxations, but for HSE06, which is on the r²SCAN+rVV10 structures. For such cells it has no check against measurements. A doped cell is one arrangement in one shape of cell, either of which can decide the sign of a change."], "members": [{"member": "Ba", "note": "As the cell repeats, its added Ba and Zr atoms form endless rows of sites under 4 Å apart. ", "r²SCAN+rVV10": 211.5, "PBEsol": 178.2, "LDA": 202.7, "HSE06": 195.2}, {"member": "Sr", "note": "As the cell repeats, its added Sr and Zr atoms form endless rows of sites under 4 Å apart. "}]}]}